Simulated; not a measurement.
{"formula": "Fr2RaP2O6", "space_group": "R-3m", "property": "Bader charges", "method": {"name": "r²SCAN, with Bader's analysis of the density", "program": "our DFT code", "known_error": "In our tests on over 100 crystals, our DFT code's and VASP's mean charges of an element differed by 0.01 e in the median, and by about 0.3 e at most, in perchlorates, where our DFT code's match a calculation with all the electrons."}, "notes": ["A Bader charge is not an oxidation state: in a salt it's usually smaller, and in an alloy it also counts how the atoms share the space.", "Our own script averages the atoms' charges, and gives any maximum of the density on a bond between two like atoms of a non-metal or metalloid to those atoms.", "The values leave out spin–orbit coupling.", "The remaining notes are on the crystal's structure and ground state.", "Nearly all the compounds of Fr and Ra from which the hull is built are copies of like elements' compounds, so a missing competing phase is likelier than usual.", "The gap in r²SCAN is typically 20 to 30% too narrow, by our tests."], "values": {"mean_charges_e": {"Fr": 0.89, "Ra": 1.72, "P": 3.02, "O": -1.59}, "mean_basin_volumes_Å3": {"Fr": 38.4, "Ra": 28.5, "P": 5.5, "O": 17.9}}, "structure": {"cell": {"a": 6.471, "c": 18.497}, "sites": [["Fr", "6c", 0, 0, 0.2305], ["Ra", "3a", 0, 0, 0], ["P", "6c", 0, 0, 0.4406], ["O", "18h", 0.1313, 0.8687, 0.5834]], "relaxed_in": "r²SCAN", "starting_structure": "a guess, made by putting other elements into another crystal's structure, with its cell estimated from like compounds, by learned potentials and a fit to DFT's volumes"}, "ground_state": {"method": "r²SCAN", "program": "our DFT code", "energy_above_hull_meV_per_atom": 10, "magnetic_order": "none"}, "run_times": {"this_property": ["Our DFT code, r²SCAN single point with Bader charges (11 atoms, 200 k-points): 22 s on 4 vCPUs (Intel Xeon)."]}}